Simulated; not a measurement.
{"material": "I4/mmm Dy₂O₂Te(101) on P-3m1 MgI₂(0001)", "family": "junctions of semiconductors and insulators", "design": {"substrate": "MgI2", "film": "Dy2O2Te", "fit": 1}, "method": "One abrupt interface between two stoichiometric slabs in vacuum, at 0 K, with the film strained to the substrate. Indices are on the axes of each space group's standard setting. Each crystal was relaxed beforehand in r²SCAN+rVV10 in VASP. The learned potential PET-MAD ranked its faces and endings, and with D3 chose the arrangement, and but for magnetic metals and some other magnets set the film's thinning and inner displacements and each slab's far face, which DFT holds as they are. r²SCAN+rVV10 in our DFT code (PAW, 480 eV, dipole correction) relaxed up to 6 Å on each side of the interface, and the same atoms of each slab alone, for up to three pairs of endings. The values are those of the pair with the highest work of separation less the cost of its two cuts, which is the potential's less what the bare slabs gain in DFT. Band edges are those of the unstrained bulk crystals in HSE06, plus any spin–orbit shift from r²SCAN in VASP, lined up by the atoms' potentials in each slab's middle, and followed to the interface along any field there.", "check_against_measurements": {"summary": "The valence offsets were compared with published measurements on 103 pairs, whatever face was measured, and the conduction offsets on 40, many of them derived from measured gaps. They were 0.91 and 0.93 eV off (root mean square). Half of the valence offsets were within 0.38 eV, but 19 missed by over 1 eV, and the worst by 3.9 eV. Sorted afterwards, those with a face that is said to be made neutral by a partly filled plane, or with a warning of a field, did no better than predicting no change, and those with a gap of over 6 eV were about 1.2 eV off. The work and the dipole are unchecked. About a fifth of the library was added after this comparison: most of its magnets, ordered alloys and semimetals, every crystal of over 24 atoms, and those with Pr, Nd or a noble gas.", "properties": {"valence offset": {"bar": "missed, with a mean error in a change of 0.92 eV, against a bar of 0.35 and 1.76 for predicting no change", "least_change_taken_as_resolved": "0.95 eV"}, "conduction offset": {"bar": "missed, with a mean error in a change of 0.70 eV, against a bar of 0.35 and 1.42 for predicting no change", "least_change_taken_as_resolved": "0.95 eV"}}}, "known_limit": "Where our DFT code holds a lanthanide's 4f shell in the core, it uses pslibrary's PAW files with an added f projector. That projector was set by agreement with VASP, so a repeat in VASP isn't wholly independent.", "warnings": ["The 4f electrons of Dy are held in the core, as for a trivalent atom, by pslibrary's PAW files with an added f projector that was set by agreement with VASP.", "Nothing tests how far the two crystals would react in time, or whether this interface could be grown. Other faces, endings or oxygen contents can give very different values."], "substrate": {"formula": "MgI2", "space_group": "P-3m1", "lattice_lengths_A": [4.155, 4.155, 6.869], "face": "(0001)", "cells_in_the_ending": 1, "outer_planes_before_relaxing": "I, Mg at 1.7 Å", "on_the_relaxed_bare_face": "each element's outermost atom lies at a depth of 0.0 Å for I and 1.7 Å for Mg", "hse06_gap_eV": 4.14, "r2scan_rvv10_gap_without_spin_orbit_coupling_eV": 4.08, "spin_orbit_coupling_included": true, "bare_ionisation_energy_eV": 6.64, "bare_electron_affinity_eV": 2.5}, "film": {"formula": "Dy2O2Te", "space_group": "I4/mmm", "lattice_lengths_A": [3.899, 3.899, 12.369], "face": "(101)", "cells_in_the_ending": 1, "outer_planes_before_relaxing": "Dy, O at 0.3 Å, Te at 1.3 Å, O at 2.2 Å", "on_the_relaxed_bare_face": "each element's outermost atom lies at a depth of 0.0 Å for O, 0.0 Å for Dy and 1.0 Å for Te", "note": "The lattice lengths are the unstrained crystal's, and the bare levels the strained film's.", "hse06_gap_eV": 1.67, "r2scan_rvv10_gap_without_spin_orbit_coupling_eV": 1.45, "spin_orbit_coupling_included": true, "bare_ionisation_energy_eV": 3.03, "bare_electron_affinity_eV": 1.37}, "fit": "5 cells of Dy₂O₂Te(101) on 8 of MgI₂(0001), with [1-3-1] along [11-20], in 119.6 Å² and 222 atoms; the film is strained by −0.6% and −4.8% in the plane and +1.5% along its normal", "values": {"valence_offset_eV": 3.67, "conduction_offset_eV": 1.2, "work_of_separation_J_per_m2": 0.32, "shortest_distance_across_A": 3.28, "interface_dipole_eV": 0.07, "alignment": "staggered (type II), with the lower conduction edge in MgI₂ and the higher valence edge in Dy₂O₂Te"}, "standard_errors": {}, "definitions": {"valence_offset_eV": "The film's valence edge less the substrate's.", "conduction_offset_eV": "The film's conduction edge less the substrate's.", "work_of_separation_J_per_m2": "The energy to part the interface into two relaxed slabs, with the film still strained.", "shortest_distance_across_A": "The shortest distance between an atom of the substrate and one of the film.", "interface_dipole_eV": "How far joining raises the film's levels against the substrate's, from where a common vacuum level puts them."}, "search": ["the learned potential PET-MAD, with D3's dispersion, relaxed 32 placings, and has a work of separation of 0.45 J/m² for this one", "MgI₂ ends, before relaxing and in one cell of its face, in I, Mg at 1.7 Å", "Dy₂O₂Te ends, before relaxing and in one cell of its face, in Dy, O at 0.3 Å, Te at 1.3 Å, O at 2.2 Å", "the potential has no spin, and was given Y in place of Dy"], "other_endings": [], "bonding": "shortest distance across 3.28 Å (Dy–I, the film's atom first); contacts within 1.17 times their covalent radii and 0.7 Å of both atoms' shortest: Dy–I 4.2 per nm² at 3.28–3.54 Å", "structure": {"cell_A": [[-8.311, 0.0, 0.0], [4.155, -14.394, 0.0], [0.0, 0.0, 56.0]], "symbols": "I Mg I I Mg I I Mg I I Mg I I Mg I I Mg I I Mg I I Mg I I Mg I I Mg I I Mg I I Mg I I Mg I I Mg I I Mg I I Mg I I Mg I I Mg I I Mg I I Mg I I Mg I I Mg I I Mg I I Mg I Dy O Te O Dy Dy O Te O Dy Dy O Te O Dy Dy O Te O Dy Dy O Te O Dy Dy O Te O Dy Dy O Te O Dy Dy O Te O Dy Dy O Te O Dy Dy O Te O Dy Dy O Te O Dy Dy O Te O Dy Dy O Te O Dy Dy O Te O Dy Dy O Te O Dy Dy O Te O Dy Dy O Te O Dy Dy O Te O Dy Dy O Te O Dy Dy O Te O Dy Dy O Te O Dy Dy O Te O Dy Dy O Te O Dy Dy O Te O Dy Dy O Te O Dy Dy O Te O Dy Dy O Te O Dy Dy O Te O Dy Dy O Te O Dy Dy O Te O Dy", "substrate_atoms": 72, "positions_from_the_learned_potential_A": [[-0.0, -9.6, 7.46], [-2.08, -10.8, 9.12], [-2.08, -8.4, 10.78], [0.0, -9.6, 14.3], [-2.08, -10.8, 15.96], [-2.08, -8.4, 17.63], [-0.0, -9.63, 21.11], [-2.09, -10.83, 22.71], [-2.03, -8.38, 24.39], [-2.08, -6.0, 7.46], [-4.16, -7.2, 9.12], [-4.16, -4.8, 10.78], [-2.08, -6.0, 14.3], [-4.16, -7.2, 15.96], [-4.16, -4.8, 17.63], [-2.07, -6.0, 21.12], [-4.18, -7.16, 22.75], [-4.15, -4.76, 24.44], [-4.16, -2.4, 7.46], [-6.24, -3.6, 9.12], [-6.24, -1.2, 10.78], [-4.16, -2.4, 14.3], [-6.23, -3.6, 15.96], [-6.23, -1.2, 17.63], [-4.12, -2.35, 21.07], [-6.15, -3.6, 22.65], [-6.22, -1.21, 24.34], [-4.16, -9.6, 7.46], [2.07, -10.8, 9.12], [2.07, -8.4, 10.78], [-4.16, -9.6, 14.3], [2.08, -10.8, 15.96], [2.08, -8.4, 17.63], [-4.14, -9.58, 21.14], [2.09, -10.74, 22.77], [2.08, -8.37, 24.45], [-6.24, -6.0, 7.46], [-0.0, -7.2, 9.12], [-0.0, -4.8, 10.78], [-6.23, -6.0, 14.3], [0.0, -7.2, 15.96], [0.0, -4.8, 17.63], [-6.21, -6.0, 21.06], [0.06, -7.22, 22.65], [0.03, -4.79, 24.31], [-0.0, -2.4, 7.46], [-2.08, -3.6, 9.12], [-2.08, -1.2, 10.78], [0.0, -2.4, 14.3], [-2.08, -3.6, 15.96], [-2.08, -1.2, 17.63], [-0.02, -2.4, 21.12], [-2.14, -3.58, 22.71], [-2.06, -1.15, 24.49], [2.07, -13.2, 7.46], [-4.16, -0.01, 9.12], [-0.0, -12.0, 10.78], [2.08, -13.19, 14.3], [0.0, -14.39, 15.96], [0.0, -12.0, 17.63], [2.1, -13.15, 21.12], [0.06, -14.36, 22.72], [-0.01, -11.99, 24.44], [-2.08, -13.2, 7.46], [-0.0, -0.01, 9.12], [-4.16, -12.0, 10.78], [-2.08, -13.19, 14.3], [0.0, 0.0, 15.96], [-4.16, -12.0, 17.63], [-2.1, -13.21, 21.14], [-0.06, -0.02, 22.72], [-4.14, -11.96, 24.49], [-1.76, -2.88, 48.52], [0.22, -2.09, 48.54], [1.15, -5.62, 47.51], [-1.28, -3.32, 46.52], [-7.55, -2.58, 46.3], [-2.47, -2.28, 44.93], [-0.4, -1.56, 44.65], [0.4, -4.97, 43.71], [-2.1, -2.6, 42.77], [-0.07, -1.85, 42.45], [-5.77, -4.42, 41.19], [-1.24, -0.79, 40.87], [-0.42, -4.19, 39.94], [-5.42, -4.7, 39.0], [-0.9, -1.07, 38.68], [-6.59, -3.64, 37.42], [1.26, -5.77, 37.1], [-1.25, -3.4, 36.16], [-6.25, -3.92, 35.22], [1.6, -6.05, 34.9], [-7.42, -2.86, 33.65], [0.43, -4.99, 33.33], [-2.06, -2.63, 32.44], [-7.08, -3.15, 31.45], [0.8, -5.31, 31.16], [0.07, -2.14, 29.78], [-0.39, -4.28, 29.6], [-2.84, -1.97, 28.62], [0.59, -2.63, 27.61], [0.08, -4.71, 27.57], [1.56, -8.64, 48.52], [-4.76, -7.85, 48.54], [-3.84, -11.38, 47.51], [2.04, -9.08, 46.52], [-4.23, -8.34, 46.3], [0.86, -8.03, 44.93], [-5.38, -7.32, 44.65], [-4.58, -10.72, 43.71], [1.22, -8.35, 42.77], [-5.06, -7.61, 42.45], [-2.44, -10.18, 41.19], [-6.23, -6.55, 40.87], [-5.41, -9.94, 39.94], [-2.1, -10.45, 39.0], [-5.88, -6.83, 38.68], [-3.27, -9.4, 37.42], [-3.73, -11.53, 37.1], [2.08, -9.16, 36.16], [-2.93, -9.67, 35.22], [-3.39, -11.81, 34.9], [-4.09, -8.61, 33.65], [-4.55, -10.75, 33.33], [1.27, -8.39, 32.42], [-3.76, -8.92, 31.45], [-4.19, -11.08, 31.15], [-4.92, -7.91, 29.79], [-5.35, -10.05, 29.57], [0.5, -7.73, 28.59], [-4.39, -8.37, 27.6], [-4.88, -10.46, 27.54], [-7.58, -0.0, 48.52], [-1.44, -13.6, 48.54], [-4.67, -2.75, 47.51], [-7.1, -0.44, 46.52], [-0.9, -14.1, 46.3], [-4.13, -13.79, 44.93], [-2.06, -13.08, 44.65], [-5.41, -2.09, 43.71], [-3.77, -14.11, 42.77], [-1.73, -13.37, 42.45], [-3.27, -1.54, 41.19], [-2.9, -12.31, 40.87], [-6.24, -1.31, 39.94], [-2.93, -1.82, 39.0], [-2.56, -12.59, 38.68], [-4.1, -0.76, 37.42], [-4.56, -2.89, 37.1], [-7.07, -0.53, 36.16], [-3.76, -1.04, 35.22], [-4.22, -3.17, 34.9], [-0.77, -14.37, 33.65], [-5.38, -2.11, 33.33], [-3.72, -14.15, 32.43], [-4.59, -0.27, 31.45], [-5.02, -2.43, 31.16], [-1.58, -13.66, 29.77], [-6.2, -1.4, 29.58], [3.82, -13.49, 28.6], [-1.06, -14.14, 27.59], [-5.73, -1.83, 27.56], [-4.26, -5.76, 48.52], [-2.27, -4.97, 48.54], [-1.34, -8.5, 47.51], [-3.78, -6.2, 46.52], [-1.73, -5.46, 46.3], [-4.96, -5.16, 44.93], [-2.89, -4.44, 44.65], [-2.09, -7.84, 43.71], [-4.6, -5.48, 42.77], [-2.56, -4.73, 42.45], [0.05, -7.3, 41.19], [-3.73, -3.67, 40.87], [-2.92, -7.06, 39.94], [0.39, -7.57, 39.0], [-3.39, -3.95, 38.68], [-0.77, -6.52, 37.42], [-1.23, -8.65, 37.1], [-3.74, -6.28, 36.16], [-0.43, -6.79, 35.22], [-0.89, -8.93, 34.9], [-1.6, -5.74, 33.65], [-2.06, -7.87, 33.33], [-4.55, -5.51, 32.43], [-1.27, -6.04, 31.45], [-1.69, -8.19, 31.16], [-2.43, -5.02, 29.8], [-2.88, -7.16, 29.59], [-5.33, -4.85, 28.61], [-1.91, -5.5, 27.61], [-2.4, -7.58, 27.57], [-0.93, -11.52, 48.52], [1.06, -10.73, 48.54], [1.98, -14.26, 47.51], [-0.45, -11.95, 46.52], [1.59, -11.22, 46.3], [-1.64, -10.91, 44.93], [0.44, -10.2, 44.65], [1.23, -13.6, 43.71], [-1.27, -11.23, 42.77], [0.76, -10.49, 42.45], [3.38, -13.05, 41.19], [-0.41, -9.43, 40.87], [0.41, -12.82, 39.94], [3.72, -13.33, 39.0], [-0.07, -9.71, 38.68], [2.55, -12.27, 37.42], [-2.06, -0.01, 37.1], [-0.42, -12.04, 36.16], [2.89, -12.55, 35.22], [-1.72, -0.29, 34.9], [1.72, -11.49, 33.65], [1.26, -13.63, 33.33], [-1.23, -11.27, 32.41], [2.06, -11.79, 31.44], [1.63, -13.95, 31.15], [0.91, -10.78, 29.76], [0.46, -12.92, 29.56], [-1.98, -10.61, 28.56], [1.45, -11.25, 27.59], [0.93, -13.34, 27.53]], "relaxed_positions_A": [[-0.0, -9.6, 7.46], [-2.08, -10.8, 9.12], [-2.08, -8.4, 10.78], [0.0, -9.6, 14.3], [-2.08, -10.8, 15.96], [-2.08, -8.4, 17.63], [0.01, -9.62, 21.12], [-2.09, -10.83, 22.76], [-2.04, -8.39, 24.4], [-2.08, -6.0, 7.46], [-4.16, -7.2, 9.12], [-4.16, -4.8, 10.78], [-2.08, -6.0, 14.3], [-4.16, -7.2, 15.96], [-4.16, -4.8, 17.63], [-2.06, -5.99, 21.13], [-4.17, -7.15, 22.82], [-4.12, -4.76, 24.49], [-4.16, -2.4, 7.46], [-6.24, -3.6, 9.12], [-6.24, -1.2, 10.78], [-4.16, -2.4, 14.3], [-6.23, -3.6, 15.96], [-6.23, -1.2, 17.63], [-4.13, -2.35, 21.09], [-6.15, -3.59, 22.74], [-6.22, -1.19, 24.39], [-4.16, -9.6, 7.46], [2.07, -10.8, 9.12], [2.07, -8.4, 10.78], [-4.16, -9.6, 14.3], [2.08, -10.8, 15.96], [2.08, -8.4, 17.63], [-4.15, -9.58, 21.14], [2.09, -10.74, 22.84], [2.09, -8.36, 24.5], [-6.24, -6.0, 7.46], [-0.0, -7.2, 9.12], [-0.0, -4.8, 10.78], [-6.23, -6.0, 14.3], [0.0, -7.2, 15.96], [0.0, -4.8, 17.63], [-6.2, -5.99, 21.08], [0.06, -7.22, 22.73], [0.04, -4.79, 24.35], [-0.0, -2.4, 7.46], [-2.08, -3.6, 9.12], [-2.08, -1.2, 10.78], [0.0, -2.4, 14.3], [-2.08, -3.6, 15.96], [-2.08, -1.2, 17.63], [-0.0, -2.4, 21.12], [-2.12, -3.57, 22.78], [-2.05, -1.16, 24.51], [2.07, -13.2, 7.46], [-4.16, -0.01, 9.12], [-0.0, -12.0, 10.78], [2.08, -13.19, 14.3], [0.0, -14.39, 15.96], [0.0, -12.0, 17.63], [2.09, -13.15, 21.12], [0.06, -14.35, 22.8], [-0.0, -11.97, 24.47], [-2.08, -13.2, 7.46], [-0.0, -0.01, 9.12], [-4.16, -12.0, 10.78], [-2.08, -13.19, 14.3], [0.0, 0.0, 15.96], [-4.16, -12.0, 17.63], [-2.09, -13.21, 21.13], [-0.05, -0.01, 22.77], [-4.13, -11.97, 24.49], [-1.78, -2.88, 48.53], [0.21, -2.09, 48.55], [1.14, -5.62, 47.52], [-1.3, -3.32, 46.53], [-7.57, -2.58, 46.31], [-2.48, -2.27, 44.95], [-0.41, -1.56, 44.67], [0.39, -4.96, 43.72], [-2.12, -2.59, 42.79], [-0.09, -1.85, 42.46], [-5.78, -4.41, 41.21], [-1.25, -0.79, 40.89], [-0.44, -4.18, 39.95], [-5.44, -4.69, 39.01], [-0.91, -1.07, 38.69], [-6.61, -3.63, 37.44], [1.25, -5.77, 37.11], [-1.26, -3.4, 36.18], [-6.26, -3.91, 35.24], [1.59, -6.05, 34.92], [-7.43, -2.85, 33.66], [0.42, -4.99, 33.34], [-2.07, -2.62, 32.41], [-7.1, -3.15, 31.46], [0.79, -5.31, 31.19], [0.05, -2.14, 29.8], [-0.4, -4.28, 29.62], [-2.84, -1.98, 28.62], [0.58, -2.63, 27.62], [0.09, -4.73, 27.63], [1.55, -8.64, 48.53], [-4.78, -7.84, 48.55], [-3.85, -11.38, 47.52], [2.03, -9.07, 46.53], [-4.24, -8.33, 46.31], [0.84, -8.03, 44.95], [-5.4, -7.32, 44.67], [-4.6, -10.72, 43.72], [1.21, -8.35, 42.79], [-5.07, -7.61, 42.46], [-2.46, -10.17, 41.21], [-6.24, -6.55, 40.89], [-5.42, -9.94, 39.95], [-2.11, -10.45, 39.01], [-5.9, -6.83, 38.69], [-3.28, -9.39, 37.44], [-3.74, -11.52, 37.11], [2.06, -9.16, 36.18], [-2.94, -9.67, 35.24], [-3.4, -11.8, 34.92], [-4.11, -8.61, 33.66], [-4.57, -10.74, 33.34], [1.26, -8.38, 32.4], [-3.77, -8.92, 31.46], [-4.19, -11.07, 31.18], [-4.93, -7.91, 29.79], [-5.36, -10.05, 29.59], [0.49, -7.73, 28.59], [-4.4, -8.38, 27.6], [-4.87, -10.48, 27.59], [-7.6, 0.0, 48.53], [-1.45, -13.6, 48.55], [-4.68, -2.74, 47.52], [-7.11, -0.44, 46.53], [-0.92, -14.09, 46.31], [-4.14, -13.79, 44.95], [-2.07, -13.07, 44.67], [-5.43, -2.08, 43.72], [-3.78, -14.11, 42.79], [-1.75, -13.36, 42.46], [-3.29, -1.54, 41.21], [-2.92, -12.3, 40.89], [-6.25, -1.3, 39.95], [-2.94, -1.81, 39.01], [-2.57, -12.58, 38.69], [-4.11, -0.76, 37.44], [-4.57, -2.89, 37.11], [-7.08, -0.52, 36.18], [-3.77, -1.03, 35.24], [-4.23, -3.17, 34.92], [-0.78, -14.37, 33.66], [-5.4, -2.11, 33.34], [-3.73, -14.14, 32.4], [-4.6, -0.27, 31.46], [-5.03, -2.43, 31.19], [-1.6, -13.66, 29.78], [-6.21, -1.4, 29.6], [3.82, -13.5, 28.6], [-1.06, -14.15, 27.6], [-5.72, -1.86, 27.62], [-4.27, -5.76, 48.53], [-2.28, -4.97, 48.55], [-1.36, -8.5, 47.52], [-3.79, -6.19, 46.53], [-1.75, -5.46, 46.31], [-4.98, -5.15, 44.95], [-2.9, -4.44, 44.67], [-2.1, -7.84, 43.72], [-4.61, -5.47, 42.79], [-2.58, -4.73, 42.46], [0.04, -7.29, 41.21], [-3.75, -3.67, 40.89], [-2.93, -7.06, 39.95], [0.38, -7.57, 39.01], [-3.4, -3.95, 38.69], [-0.79, -6.51, 37.44], [-1.25, -8.65, 37.11], [-3.76, -6.28, 36.18], [-0.45, -6.79, 35.24], [-0.91, -8.92, 34.92], [-1.61, -5.73, 33.66], [-2.07, -7.86, 33.34], [-4.56, -5.5, 32.4], [-1.28, -6.04, 31.46], [-1.7, -8.19, 31.19], [-2.44, -5.02, 29.8], [-2.89, -7.16, 29.61], [-5.33, -4.85, 28.61], [-1.92, -5.51, 27.61], [-2.39, -7.6, 27.62], [-0.95, -11.51, 48.53], [1.04, -10.72, 48.55], [1.97, -14.26, 47.52], [-0.47, -11.95, 46.53], [1.58, -11.21, 46.31], [-1.65, -10.91, 44.95], [0.42, -10.2, 44.67], [1.22, -13.6, 43.72], [-1.29, -11.23, 42.79], [0.75, -10.49, 42.46], [3.36, -13.05, 41.21], [-0.42, -9.43, 40.89], [0.39, -12.82, 39.95], [3.7, -13.33, 39.01], [-0.08, -9.71, 38.69], [2.54, -12.27, 37.44], [-2.08, -0.01, 37.11], [-0.43, -12.04, 36.18], [2.88, -12.55, 35.24], [-1.74, -0.29, 34.92], [1.71, -11.49, 33.66], [1.25, -13.62, 33.34], [-1.24, -11.26, 32.39], [2.05, -11.79, 31.45], [1.62, -13.95, 31.18], [0.9, -10.78, 29.77], [0.45, -12.93, 29.58], [-1.99, -10.61, 28.57], [1.44, -11.27, 27.59], [0.94, -13.37, 27.59]], "largest_force_eV_per_A": 0.014}, "run_times": ["structure search with the learned potential PET-MAD and D3 (222 atoms): 299 s on 16 vCPUs (AMD EPYC).", "r²SCAN+rVV10 potentials and edges of a bulk crystal in our DFT code, 2 runs (3 to 5 atoms): 5 to 16 s each on 16 vCPUs (AMD EPYC).", "HSE06 band edges of a bulk crystal in our DFT code (3 atoms): 6 s on 16 vCPUs (AMD EPYC).", "HSE06 band edges of a bulk crystal in our DFT code (5 atoms): 61 s on 16 vCPUs (AMD EPYC).", "r²SCAN+rVV10 relaxation of a slab in our DFT code, 3 runs (72 to 222 atoms): 129 to 2,414 s each on 16 vCPUs (Intel Xeon).", "r²SCAN+rVV10 single point of a slab in our DFT code (222 atoms): 691 s on 60 vCPUs (Intel Xeon).", "r²SCAN+rVV10 single point of a slab in our DFT code, 2 runs (72 to 150 atoms): 40 to 157 s each on 16 vCPUs (AMD EPYC).", "r²SCAN+rVV10 single point of a slab in our DFT code, with no result as it stopped with an error, 2 runs: 1,251 to 1,293 s each on 16 vCPUs (Intel Xeon)."]}